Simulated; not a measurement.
{"formula": "La3Au4Ga7", "space_group": "C2/m", "property": "plasma frequency and Fermi velocity", "method": {"name": "r²SCAN", "program": "The DFT code and BoltzTraP2 26.3.1", "known_error": "In our tests on 28 metals, its plasma frequencies missed the measured ones by 13% in the median and were mostly too high, most of all in the magnets Fe and FeSn, at 1.7 and 2.6 times the measured."}, "notes": ["BoltzTraP2 interpolated the bands from 1412 irreducible k-points. The sums over the Fermi surface are at 300 K, without spin–orbit coupling. The plasma frequency is Drude's, unscreened. All electrons are taken to have one mean free path λ, which isn't calculated. Correlations that make electrons heavier are left out."], "values": {"plasma_frequency_eV": 3.51, "rms_fermi_velocity_1e5_m_per_s": 5.19, "resistivity_times_mean_free_path_1e-16_ohm_m2": 22.1, "lowest_plasma_frequency_eV": 2.91, "highest_plasma_frequency_eV": 4.01, "resistivity_times_mean_free_path_along_best_axis_1e-16_ohm_m2": 16.1, "resistivity_times_mean_free_path_along_worst_axis_1e-16_ohm_m2": 32.2}, "structure": {"cell": {"a": 16.507, "b": 4.486, "c": 9.749, "beta": 126.42}, "sites": [["La", "2a", 0, 0, 0], ["La", "4i", 0.3144, 0, 0.312], ["Au", "4i", 0.137, 0, 0.4071], ["Au", "4i", 0.347, 0, 0.981], ["Ga", "2c", 0, 0, 0.5], ["Ga", "4i", 0.1531, 0, 0.8793], ["Ga", "4i", 0.33, 0, 0.6974], ["Ga", "4i", 0.494, 0, 0.7084]], "relaxed_in": "r²SCAN", "starting_structure": "a guess, made by putting other elements into a known structure and scaling its cell"}, "ground_state": {"method": "r²SCAN", "program": "dft", "energy_above_hull_meV_per_atom": 64, "magnetic_order": "none"}, "notes_on_the_results": {"notes": ["The plasma frequency is 4.01 eV along b, 3.51 at 5° from c and 2.91 at 5° from the normal to the bc plane, with a root mean square of 3.51. On their own k-mesh, these sums have 0.36 states per eV and atom at the Fermi level.", "The resistivity times λ is 16.1 × 10⁻¹⁶ Ω m² along b, 23.4 at 4° from c and 32.2 at 4° from the normal to the bc plane, with a harmonic mean of 22.1."]}, "run_times": {"this_property": ["r²SCAN single point with band energies, 8 runs (14 atoms, 160 k-points): from 20 s (bands at 184 k-points) to 66 s (bands at 320 k-points) on 16 vCPUs, summing to 4.8 min.", "BoltzTraP2, band interpolation and Boltzmann transport, 4 runs (14 atoms, 7 bands): from 2 s (85 irreducible k-points) to 9 s (1,412 irreducible k-points) on 4 vCPUs (AMD EPYC), summing to 19 s.", "Together these used 78 vCPU-minutes."]}}